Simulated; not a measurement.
{"formula": "La4MnSe7", "space_group": "Cm", "property": "surface energy and band edges", "of": {"face": "(1 0 -1)", "terminations": ["Se, with La at 0.84 Å and Se at 1.28 Å beneath it as cut", "Se, with Mn at 0.38 Å beneath it as cut"]}, "method": {"name": "r²SCAN+rVV10 on a slab", "program": "dft"}, "notes": ["The cut parts a slightly buckled plane of atoms, and a face that ends in the whole plane can have very different values.", "The cut breaks 9.2 La–Se (2.93 to 3.32 Å) and 3.1 Mn–Se (2.82 Å) bonds per nm², for the two new faces together.", "The slab's two sides differ, so its energy and stress are their means, and any pair of numbers is in the order of the terminations.", "The slab is bare and stoichiometric. A learned potential (PET-OMat) chose its cut.", "The remaining notes are on the crystal's structure and ground state.", "Without a U, the gap in r²SCAN+rVV10 of a compound with moments on an open d shell can be several times too narrow.", "r²SCAN+rVV10 can choose the wrong magnetic order, or give one to a crystal that really has none."], "caution": "Some of these results are doubtful; see the notes after them.", "values": {"mean_surface_energy_J_per_m2": null, "ionisation_energy_eV": null, "electron_affinity_eV": null}, "structure": {"cell": {"a": 13.618, "b": 4.175, "c": 12.253, "beta": 105.72}, "sites": [["La", "2a", 0, 0, 0], ["La", "2a", 0.1083, 0, 0.4507], ["La", "2a", 0.3104, 0, 0.2194], ["La", "2a", 0.6934, 0, 0.8046], ["Mn", "2a", 0.8775, 0, 0.5823], ["Se", "2a", 0.0307, 0, 0.7725], ["Se", "2a", 0.2762, 0, 0.6614], ["Se", "2a", 0.3365, 0, 0.962], ["Se", "2a", 0.4762, 0, 0.5039], ["Se", "2a", 0.6614, 0, 0.0636], ["Se", "2a", 0.7394, 0, 0.3757], ["Se", "2a", 0.9646, 0, 0.2251]], "relaxed_in": "r²SCAN+rVV10", "starting_structure": "a guess, made by putting other elements into another crystal's structure, and relaxing or resizing it with learned potentials", "slab": {"atoms": 96, "thickness_A": 20.5, "surface_cell": {"a": 8.35, "b": 16.2, "gamma": 104.9}}}, "ground_state": {"method": "r²SCAN+rVV10", "program": "dft", "energy_above_hull_meV_per_atom": 69, "magnetic_order": "antiferromagnetic"}, "notes_on_the_results": {"notes": ["As cut, the slab has an electric field inside, from a polar cut or from charge that passes between its sides, and it wasn't relaxed. Another termination of this face needn't have one. Such a field tilts a slab's levels, and makes its energy depend on its thickness. So its figures are unreliable, and none is given as a value."], "on_the_method": {"known_error": "None applies, since it gives no value."}}, "run_times": {"this_property": ["The learned potential PET-OMat, first guess at the structure, which DFT may not use (24 atoms): 11 s on 4 vCPUs (AMD EPYC).", "The learned potential PET-OMat, screening and relaxations of candidate slabs, 6 runs: from 12 s (at most 96 atoms) to 4.5 min (at most 96 atoms, 13 faces) on 16 vCPUs (Intel Xeon), summing to 11 min.", "r²SCAN+rVV10 single point, 17 runs (spin-polarised): from 13 s (24 atoms, 21 k-points) to 22 min (96 atoms, 9 k-points, cell with vacuum) on 16 vCPUs, summing to 78 min.", "r²SCAN+rVV10 single point, 7 runs (spin-polarised): from 3.9 min (24 atoms, 396 k-points) to 80 min (144 atoms, 18 k-points, cell with vacuum) on 32 vCPUs (Intel Xeon), summing to 2.5 h.", "r²SCAN+rVV10 relaxation in a fixed cell, 2 runs (2 k-points, spin-polarised, cell with vacuum): 4.5 min (120 atoms, 6 steps) and 9.0 min (192 atoms, 7 steps) on 32 vCPUs (Intel Xeon).", "r²SCAN+rVV10 relaxation in a fixed cell, 2 runs (2 k-points, spin-polarised, cell with vacuum): 5.8 min (96 atoms, 8 steps) and 17 min (144 atoms, 6 steps) on 16 vCPUs (Intel Xeon).", "r²SCAN+rVV10 single point with band energies (192 atoms, 2 k-points, bands at 10 k-points, spin-polarised, cell with vacuum): 51 min on 32 vCPUs (Intel Xeon).", "r²SCAN+rVV10 single point with band energies, 2 runs (spin-polarised): 28 s (24 atoms, 12 k-points, bands at 1 k-point) and 27 min (144 atoms, 3 k-points, bands at 10 k-points, cell with vacuum) on 16 vCPUs (Intel Xeon).", "HSE06 single point with band energies (24 atoms, 12 k-points, bands at 3 k-points, spin-polarised): 88 s on 32 vCPUs (Intel Xeon).", "PBEsol+U single point (24 atoms, 4 k-points, spin-polarised): 16 s on 4 vCPUs (AMD EPYC).", "HSE06 single point (24 atoms, 12 k-points, spin-polarised): 49 s on 32 vCPUs (AMD EPYC).", "Together these used 154 vCPU-hours.", "These runs were for 7 cuts of its faces together."]}}